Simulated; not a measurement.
{"formula": "Ag2ZnO4", "space_group": "I4_1/a", "property": "phonon spectrum", "method": {"name": "harmonic phonons by finite displacements in r²SCAN", "program": "Our DFT code for the forces and phonopy 4.13 for the interpolation, with our own scripts for the force constants and sums", "known_error": "In our tests of r²SCAN, 11 of 136 crystals with a measured structure had an imaginary mode, and in 7 crystals whose lowest mode was at 20i to 73i cm⁻¹, VASP's lay within 9 cm⁻¹ of it."}, "notes": ["The force constants are from frozen waves at 4 distinct wavevectors, on a superlattice that is at least 11 Å across.", "The LO–TO splitting is from Born charges and ε∞ found by perturbation theory in our DFT code with r²SCAN.", "The optical frequencies at Γ are without the shift of the longitudinal modes.", "The zone's boundary is listed only where a wave doubles the cell.", "The dispersion's lines are in the reciprocal axes of the conventional cell, and run from Γ up to the wave that doubles the primitive cell. A point with * is interpolated, which is least sure for the lowest branches, and can make a real mode imaginary. At ζ = 0 the longitudinal modes have their shift for that direction. A mode with * that lies below the lowest calculated one may be the interpolation's own error.", "A negative frequency is an imaginary one.", "Wavevectors q are in the reciprocal axes of the conventional cell.", "The remaining notes are on the crystal's structure and ground state.", "The gap of an oxide of Zn, Cd, In or tetravalent Sn in r²SCAN is often half the real one."], "caution": "Some of these results are doubtful; see the notes after them.", "structure": {"origin_choice": 2, "cell": {"a": 5.584, "c": 10.382}, "sites": [["Ag", "8c", 0, 0, 0], ["Zn", "4b", 0, 0.25, 0.625], ["O", "16f", 0.1885, 0.0622, 0.8381]], "relaxed_in": "r²SCAN", "starting_structure": "a guess, made by putting other elements into a structure that a learned potential had relaxed, and scaling its cell"}, "values": {"has_imaginary_modes": true, "most_imaginary_frequency_cm-1": -39, "most_imaginary_at": "q = (0, 0, 1)", "highest_frequency_cm-1": 643, "optical_frequencies_at_gamma_cm-1": [-34, 18, 125, 136, 136, 151, 157, 157, 165, 165, 196, 200, 216, 216, 231, 274, 284, 284, 296, 352, 359, 359, 376, 440, 466, 466, 475, 518, 519, 525, 525, 526, 535, 535, 578, 589, 589, 599, 599], "highest_longitudinal_frequency_at_gamma_cm-1": 643, "frequencies_at_zone_boundary_cm-1": {"q = (0, 0, 1)": [-39, -39, -17, -17, 79, 79, 118, 118, 152, 152, 175, 175, 181, 181, 203, 203, 212, 212, 309, 309, 310, 310, 328, 328, 360, 360, 462, 462, 466, 466, 506, 506, 513, 513, 563, 563, 567, 567, 591, 591, 618, 618], "q = (1/2, 0, 1/2)": [-38, -17, 79, 81, 93, 108, 127, 131, 145, 152, 155, 175, 178, 182, 185, 208, 210, 253, 263, 278, 307, 324, 338, 344, 347, 372, 420, 467, 474, 479, 481, 508, 527, 532, 555, 558, 566, 576, 586, 594, 596, 611], "q = (1/2, 1/2, 0)": [-34, -34, 90, 90, 120, 120, 131, 131, 159, 159, 168, 168, 178, 178, 181, 181, 233, 233, 263, 263, 323, 323, 336, 336, 359, 359, 430, 430, 467, 467, 501, 501, 542, 542, 556, 556, 574, 574, 592, 592, 597, 597]}, "dispersion_cm-1": {"(ζ, 0, 0)": {"ζ = 0": [-34, 0, 0, 0, 18, 125, 136, 137, 151, 157, 157, 165, 174, 196, 200, 216, 223, 231, 274, 284, 284, 296, 352, 359, 368, 376, 440, 466, 466, 475, 518, 519, 525, 526, 535, 535, 539, 578, 589, 599, 599, 619], "ζ = 1/2*": [-42, -13, 66, 68, 98, 102, 129, 142, 144, 153, 161, 166, 177, 193, 199, 202, 206, 242, 272, 276, 302, 319, 337, 346, 355, 369, 434, 442, 468, 474, 501, 511, 532, 539, 548, 556, 564, 578, 583, 590, 598, 613], "ζ = 2/3*": [-43, -19, 58, 74, 88, 103, 118, 125, 132, 161, 166, 174, 182, 185, 202, 206, 207, 227, 282, 288, 311, 318, 334, 338, 354, 366, 439, 449, 469, 471, 493, 511, 526, 539, 549, 561, 567, 575, 588, 595, 601, 611], "ζ = 1": [-39, -39, -17, -17, 79, 79, 118, 118, 152, 152, 175, 175, 181, 181, 203, 203, 212, 212, 309, 309, 310, 310, 328, 328, 360, 360, 462, 462, 466, 466, 506, 506, 513, 513, 563, 563, 567, 567, 591, 591, 618, 618]}, "(ζ, ζ, 0)": {"ζ = 0": [-34, 0, 0, 0, 18, 125, 136, 137, 151, 157, 157, 165, 174, 196, 200, 216, 223, 231, 274, 284, 284, 296, 352, 359, 368, 376, 440, 466, 466, 475, 518, 519, 525, 526, 535, 535, 539, 578, 589, 599, 599, 619], "ζ = 1/4*": [-30, -26, 44, 69, 102, 123, 126, 130, 144, 156, 162, 175, 175, 189, 199, 201, 210, 254, 254, 274, 307, 319, 339, 343, 357, 373, 442, 442, 461, 476, 506, 515, 530, 537, 544, 550, 559, 576, 588, 594, 596, 611], "ζ = 5/12*": [-35, -30, 76, 99, 111, 123, 128, 137, 155, 160, 161, 168, 169, 179, 189, 193, 223, 240, 263, 263, 323, 326, 329, 339, 354, 365, 429, 435, 460, 475, 498, 506, 539, 542, 554, 556, 573, 577, 582, 597, 597, 600], "ζ = 1/2": [-34, -34, 90, 90, 120, 120, 131, 131, 159, 159, 168, 168, 178, 178, 181, 181, 233, 233, 263, 263, 323, 323, 336, 336, 359, 359, 430, 430, 467, 467, 501, 501, 542, 542, 556, 556, 574, 574, 592, 592, 597, 597]}, "(0, 0, ζ)": {"ζ = 0": [0, 0, 0, 18, 49, 125, 136, 136, 151, 157, 157, 165, 165, 196, 200, 216, 216, 231, 274, 284, 284, 296, 355, 359, 359, 376, 440, 466, 466, 475, 518, 519, 525, 525, 528, 535, 535, 578, 589, 589, 599, 643], "ζ = 1/2*": [-24, -15, 27, 27, 97, 97, 103, 121, 135, 154, 154, 178, 178, 200, 200, 207, 207, 251, 265, 298, 298, 303, 339, 359, 359, 364, 443, 466, 466, 480, 511, 513, 513, 515, 543, 552, 552, 588, 590, 590, 596, 635], "ζ = 1": [-39, -39, -17, -17, 79, 79, 118, 118, 152, 152, 175, 175, 181, 181, 203, 203, 212, 212, 309, 309, 310, 310, 328, 328, 360, 360, 462, 462, 466, 466, 506, 506, 513, 513, 563, 563, 567, 567, 591, 591, 618, 618]}}, "density_of_states": {"bin_width_cm-1": 40, "percent_of_modes": [0, 3, 7, 9, 11, 6, 5, 4, 9, 2, 2, 7, 5, 10, 11, 3], "percent_imaginary": 4.7}, "mean_frequency_cm-1": null, "zero_point_energy_meV_per_atom": null, "vibrational_entropy_J_per_K_mol_atoms": null, "isochoric_heat_capacity_J_per_K_mol_atoms": null}, "ground_state": {"method": "r²SCAN", "program": "our DFT code", "energy_above_hull_meV_per_atom": 115, "magnetic_order": "none"}, "notes_on_the_results": {"notes": ["There are imaginary modes at 4 of the 4 wavevectors that were calculated. The lowest calculated mode is 39i cm⁻¹ at the zone-boundary point q = (0, 0, 1). It has 88% of its kinetic energy on Zn, and moves the atoms mostly along c. Zn moves furthest. So the crystal would distort at 0 K, unless zero-point motion prevents it. Heat can make such a structure stable, which harmonic phonons can't show.", "The sums over the modes don't count as values, since they need every mode to be real. With every imaginary mode, which is 4.7% of all, taken as a real one of the same size, the sums over the zone give a mean frequency of 324 cm⁻¹, a zero-point energy of 60.3 meV per atom, and at 298 K an entropy of 22.8 and a heat capacity of 19.8 J/(K·mol of atoms). The lowest gap in the spectrum runs from 376 to 420 cm⁻¹."]}, "run_times": {"this_property": ["Our DFT code, r²SCAN single point, 15 runs (14 atoms, 128 k-points): 19 to 38 s each on 4 vCPUs (AMD EPYC), summing to 8.0 min.", "Our DFT code, r²SCAN single point, 41 runs (28 atoms, 64 k-points): 18 to 30 s each on 16 vCPUs (AMD EPYC), summing to 16 min.", "Our DFT code, r²SCAN DFPT permittivity and Born charges with their ground state (14 atoms, 128 k-points, further k-points of its own for the field's response): 17 s on 16 vCPUs (AMD EPYC).", "phonopy, phonon spectrum and thermal properties from given force constants (14 atoms): 7 s on 4 vCPUs (AMD EPYC).", "phonopy, phonon density of states from given force constants (14 atoms): 5 s on 4 vCPUs (AMD EPYC).", "phonopy, phonon dispersion from given force constants (14 atoms): 3 s on 4 vCPUs (AMD EPYC).", "Together these used 4.8 vCPU-hours."]}}